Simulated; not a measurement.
{"material": "I4/mmm TaNi₂(001) on Fm-3m MgO(100)", "family": "metals on semiconductors and insulators", "design": {"substrate": "MgO", "film": "TaNi2", "fit": 1}, "method": "One abrupt interface between two stoichiometric slabs in vacuum, at 0 K, with the film strained to the substrate. Indices are on the axes of each space group's standard setting. Each crystal was relaxed beforehand in r²SCAN+rVV10 in VASP. The learned potential PET-MAD ranked its faces and endings, and with D3 chose the arrangement, and but for magnetic metals and some other magnets set the film's thinning and inner displacements and each slab's far face, which DFT holds as they are. r²SCAN+rVV10 in our DFT code (PAW, 480 eV, dipole correction) relaxed up to 6 Å on each side of the interface, and the same atoms of each slab alone, for up to three pairs of endings. The values are those of the pair with the highest work of separation less the cost of its two cuts, which is the potential's less what the bare slabs gain in DFT. Band edges are those of the unstrained bulk crystals in HSE06, plus any spin–orbit shift from r²SCAN in VASP, lined up by the atoms' potentials in each slab's middle, and followed to the interface along any field there.", "check_against_measurements": {"summary": "The barriers were compared with published measurements on 249 pairs, whatever face was measured and with a pair's two barriers related by its measured gap, and were 0.45 eV off for electrons and 0.53 for holes (root mean square), with the largest misses on wide gaps. Their differences between two substrates under one metal beat predicting none, though for electrons only narrowly without the gaps of over 5 eV, but those between two metals on one substrate didn't: they were 0.44 eV off against 0.38, though 70% of those measured at 0.2 eV or more had the right sign. The works were compared with those of 62 pairs, mostly from liquid drops on ceramics or glass and then raised by 28% (the median by which the solid metals' calculated surface energies exceed their liquids' measured surface tensions), and were 0.76 J/m² too high on average, most of all on nitrides, SiC and diamond, and their differences were worse than predicting none (1.04 against 0.54 J/m²). The dipole is unchecked. Where two metals' barriers were calculated to differ by 0.65 eV or more, the measured difference was typically a third of that, so a ranking of metals is the calculation's, and may not hold in real contacts. The 25 electron barriers that were calculated at 0.6 eV or less, with 1.5 eV or more for holes, were 0.5 eV too low on average. About a fifth of the library was added after this comparison: most of its magnets, ordered alloys and semimetals, every crystal of over 24 atoms, and those with Pr, Nd or a noble gas. Eleven electron barriers with those metals, seven of them Cr's, were then 0.77 eV off, or 0.43 without Cr on BN, which was 2.2 eV too low. Three more were stopped unfinished.", "properties": {"electron barrier": {"bar": "missed, with an error in a change of substrate of 0.63 eV, against a bar of 0.40 and 1.31 for predicting no change", "least_change_taken_as_resolved": "0.65 eV"}, "hole barrier": {"bar": "missed, with an error in a change of substrate of 0.80 eV, against a bar of 0.40 and 1.71 for predicting no change", "least_change_taken_as_resolved": "0.8 eV"}}, "failed": {"a barrier's change between two metals on one substrate": "an error of 0.44 eV, against a bar of 0.40 and 0.38 for predicting no change", "work of separation": "an error in a change of 1.04 J/m², against a bar of 0.45 and 0.54 for predicting no change"}}, "known_limit": "Against measurements of liquid metals on crystals with a gap, this method's works of separation did worse than predicting no change. They are those of ideal, clean faces, and can be many times the measured ones, above all on diamond, SiC and nitrides. Our DFT code often warns that a k-mesh, which is shifted off Γ, lacks the crystal's symmetry. For 107 bulk crystals with that warning, the HSE06 gaps were within 0.1 eV of VASP's. Its effect on the slabs is untested.", "warnings": ["Nothing tests how far the two crystals would react in time, or whether this interface could be grown. Other faces, endings or oxygen contents can give very different values."], "substrate": {"formula": "MgO", "space_group": "Fm-3m", "lattice_lengths_A": [4.185, 4.185, 4.185], "face": "(100)", "cells_in_the_ending": 1, "outer_planes_before_relaxing": "MgO, MgO at 2.1 Å", "on_the_relaxed_bare_face": "each element's outermost atom lies at a depth of 0.0 Å for O and 0.0 Å for Mg", "hse06_gap_eV": 6.69, "r2scan_rvv10_gap_without_spin_orbit_coupling_eV": 5.78, "spin_orbit_coupling_included": false, "bare_ionisation_energy_eV": 6.3, "bare_electron_affinity_eV": -0.39}, "film": {"formula": "TaNi2", "space_group": "I4/mmm", "lattice_lengths_A": [3.135, 3.135, 7.807], "face": "(001)", "cells_in_the_ending": 1, "outer_planes_before_relaxing": "Ni, Ta at 1.3 Å, Ni at 2.6 Å", "on_the_relaxed_bare_face": "each element's outermost atom lies at a depth of 0.0 Å for Ni and 1.3 Å for Ta", "note": "The lattice lengths are the unstrained crystal's, and the bare levels the strained film's.", "bare_work_function_eV": 5.19}, "fit": "8 cells of TaNi₂(001) on 9 of MgO(100), with [110] along [011], in 78.8 Å² and 234 atoms; the film is strained by +0.1% and +0.1% in the plane and +0.1% along its normal", "values": {"electron_barrier_eV": 3.2, "hole_barrier_eV": 3.49, "work_of_separation_J_per_m2": 0.91, "shortest_distance_across_A": 2.1, "interface_dipole_eV": 2.38}, "standard_errors": {}, "definitions": {"electron_barrier_eV": "The substrate's conduction edge less the Fermi level.", "hole_barrier_eV": "The Fermi level less the substrate's valence edge.", "work_of_separation_J_per_m2": "The energy to part the interface into two relaxed slabs, with the film still strained.", "shortest_distance_across_A": "The shortest distance between an atom of the substrate and one of the film.", "interface_dipole_eV": "How far joining raises the film's levels against the substrate's, from where a common vacuum level puts them."}, "search": ["the learned potential PET-MAD, with D3's dispersion, relaxed 32 placings, and has a work of separation of 1.30 J/m² for this one", "MgO ends, before relaxing and in one cell of its face, in MgO, MgO at 2.1 Å", "TaNi₂ ends, before relaxing and in one cell of its face, in Ni, Ta at 1.3 Å, Ni at 2.6 Å"], "other_endings": [], "bonding": "shortest distance across 2.10 Å (Ni–O, the film's atom first); contacts within 1.17 times their covalent radii and 0.7 Å of both atoms' shortest: Ni–O 5.1 per nm² at 2.10 Å, Ni–Mg 5.1 per nm² at 2.59 Å, Ta–Mg 1.3 per nm² at 3.63 Å", "structure": {"cell_A": [[8.877, 0.0, 0.0], [0.0, 8.877, 0.0], [0.0, 0.0, 43.2]], "symbols": "Mg O Mg O Mg O Mg O Mg O Mg O Mg O Mg O Mg O Mg O Mg O Mg O Mg O Mg O Mg O Mg O Mg O Mg O Mg O Mg O Mg O Mg O Mg O Mg O Mg O Mg O Mg O Mg O Mg O Mg O Mg O Mg O Mg O Mg O Mg O Mg O Mg O Mg O Mg O Mg O Mg O Mg O Mg O Mg O Mg O Mg O Mg O Mg O Mg O Mg O Mg O Mg O Mg O Mg O Mg O Mg O Mg O Mg O Mg O Mg O Mg O Mg O Mg O Mg O Mg O Mg O Mg O Mg O Mg O Mg O Mg O Mg O Mg O Mg O Mg O Mg O Mg O Mg O Mg O Mg O Mg O Ni Ta Ni Ni Ta Ni Ni Ta Ni Ni Ta Ni Ni Ta Ni Ni Ta Ni Ni Ta Ni Ni Ta Ni Ni Ta Ni Ni Ta Ni Ni Ta Ni Ni Ta Ni Ni Ta Ni Ni Ta Ni Ni Ta Ni Ni Ta Ni Ni Ta Ni Ni Ta Ni Ni Ta Ni Ni Ta Ni Ni Ta Ni Ni Ta Ni Ni Ta Ni Ni Ta Ni", "substrate_atoms": 162, "positions_from_the_learned_potential_A": [[8.87, 8.88, 6.92], [1.48, 1.48, 6.9], [1.48, 1.48, 9.01], [8.87, 8.88, 9.02], [2.96, 2.96, 11.1], [1.48, 1.48, 11.12], [1.48, 1.48, 13.2], [0.0, 2.96, 13.2], [0.0, 0.0, 15.29], [1.48, 1.48, 15.29], [1.48, 1.48, 17.38], [2.96, 0.0, 17.38], [0.0, 8.87, 19.49], [1.49, 1.48, 19.47], [1.47, 1.49, 21.57], [0.0, 8.85, 21.56], [0.0, 0.02, 23.67], [1.49, 1.48, 23.58], [8.87, 2.96, 6.92], [1.48, 4.44, 6.9], [1.48, 4.44, 9.01], [8.87, 2.96, 9.02], [2.96, 5.92, 11.1], [1.48, 4.44, 11.12], [1.48, 4.44, 13.2], [0.0, 5.92, 13.2], [0.0, 2.96, 15.29], [1.48, 4.44, 15.29], [1.48, 4.44, 17.38], [2.96, 2.96, 17.38], [0.0, 2.96, 19.48], [1.48, 4.44, 19.46], [1.47, 4.43, 21.57], [0.0, 2.96, 21.52], [0.0, 2.96, 23.77], [1.49, 4.44, 23.58], [8.87, 5.92, 6.92], [1.48, 7.4, 6.9], [1.48, 7.4, 9.01], [8.87, 5.92, 9.02], [2.96, 8.88, 11.1], [1.48, 7.4, 11.12], [1.48, 7.4, 13.2], [0.0, 8.88, 13.2], [0.0, 5.92, 15.29], [1.48, 7.4, 15.29], [1.48, 7.4, 17.38], [2.96, 5.92, 17.38], [0.0, 5.92, 19.49], [1.48, 7.4, 19.46], [1.5, 7.4, 21.57], [0.0, 5.95, 21.56], [0.0, 5.9, 23.67], [1.5, 7.4, 23.75], [2.96, 8.88, 6.92], [4.44, 1.48, 6.9], [4.44, 1.48, 9.01], [2.96, 8.88, 9.02], [5.92, 2.96, 11.1], [4.44, 1.48, 11.12], [4.44, 1.48, 13.2], [2.96, 2.96, 13.2], [2.96, 0.0, 15.29], [4.44, 1.48, 15.29], [4.44, 1.48, 17.38], [5.92, 8.88, 17.38], [2.96, 8.88, 19.48], [4.44, 1.48, 19.46], [4.44, 1.46, 21.57], [2.96, 8.88, 21.57], [2.95, 0.01, 23.74], [4.44, 1.46, 23.75], [2.96, 2.96, 6.92], [4.44, 4.44, 6.9], [4.44, 4.44, 9.01], [2.96, 2.96, 9.02], [5.92, 5.92, 11.1], [4.44, 4.44, 11.12], [4.44, 4.44, 13.2], [2.96, 5.92, 13.2], [2.96, 2.96, 15.29], [4.44, 4.44, 15.29], [4.44, 4.44, 17.38], [5.92, 2.96, 17.38], [2.96, 2.96, 19.49], [4.44, 4.44, 19.46], [4.44, 4.45, 21.57], [2.99, 2.96, 21.57], [2.94, 2.96, 23.67], [4.44, 4.46, 23.76], [2.96, 5.92, 6.92], [4.44, 7.4, 6.9], [4.44, 7.4, 9.01], [2.96, 5.92, 9.02], [5.92, 8.88, 11.1], [4.44, 7.4, 11.12], [4.44, 7.4, 13.2], [2.96, 8.88, 13.2], [2.96, 5.92, 15.29], [4.44, 7.4, 15.29], [4.44, 7.4, 17.38], [5.92, 5.92, 17.38], [2.96, 5.92, 19.49], [4.44, 7.4, 19.47], [4.44, 7.4, 21.6], [2.96, 5.92, 21.57], [2.95, 5.91, 23.74], [4.44, 7.4, 23.63], [5.92, 8.88, 6.92], [7.4, 1.48, 6.9], [7.4, 1.48, 9.01], [5.92, 8.88, 9.02], [8.88, 2.96, 11.1], [7.4, 1.48, 11.12], [7.4, 1.48, 13.2], [5.92, 2.96, 13.2], [5.92, 0.0, 15.29], [7.4, 1.48, 15.29], [7.4, 1.48, 17.38], [8.88, 0.0, 17.38], [5.92, 8.87, 19.49], [7.4, 1.48, 19.47], [7.41, 1.49, 21.57], [5.92, 8.88, 21.57], [5.93, 0.01, 23.74], [7.4, 1.48, 23.58], [5.92, 2.96, 6.92], [7.4, 4.44, 6.9], [7.4, 4.44, 9.01], [5.92, 2.96, 9.02], [8.88, 5.92, 11.1], [7.4, 4.44, 11.12], [7.4, 4.44, 13.2], [5.92, 5.92, 13.2], [5.92, 2.96, 15.29], [7.4, 4.44, 15.29], [7.4, 4.44, 17.38], [8.88, 2.96, 17.38], [5.91, 2.96, 19.48], [7.4, 4.44, 19.46], [7.41, 4.43, 21.57], [5.89, 2.96, 21.56], [5.95, 2.96, 23.67], [7.4, 4.44, 23.57], [5.92, 5.92, 6.92], [7.4, 7.4, 6.9], [7.4, 7.4, 9.01], [5.92, 5.92, 9.02], [8.88, 8.88, 11.1], [7.4, 7.4, 11.12], [7.4, 7.4, 13.2], [5.92, 8.88, 13.2], [5.92, 5.92, 15.29], [7.4, 7.4, 15.29], [7.4, 7.4, 17.38], [8.88, 5.92, 17.38], [5.92, 5.92, 19.49], [7.4, 7.4, 19.47], [7.38, 7.4, 21.57], [5.92, 5.92, 21.57], [5.93, 5.91, 23.74], [7.38, 7.4, 23.75], [8.87, 5.17, 36.3], [8.88, 7.39, 35.08], [0.0, 5.18, 33.73], [0.0, 7.4, 32.46], [0.0, 5.18, 31.16], [0.0, 2.97, 29.91], [0.02, 5.17, 28.64], [0.0, 7.4, 27.36], [0.0, 5.16, 26.14], [4.44, 5.17, 36.3], [4.44, 7.39, 35.08], [4.44, 5.18, 33.73], [4.44, 7.4, 32.46], [4.44, 5.18, 31.16], [4.44, 2.96, 29.86], [4.45, 5.3, 28.47], [4.44, 7.39, 26.94], [4.45, 4.86, 25.84], [6.66, 2.95, 36.3], [6.66, 5.17, 35.08], [6.66, 2.96, 33.73], [6.66, 5.18, 32.46], [6.66, 2.96, 31.16], [6.63, 0.71, 29.83], [6.68, 2.95, 28.65], [6.66, 5.18, 27.24], [6.68, 2.96, 26.15], [8.87, 0.73, 36.3], [8.88, 2.95, 35.08], [0.0, 0.74, 33.73], [0.0, 2.96, 32.46], [0.0, 0.74, 31.16], [0.0, 7.41, 29.86], [8.87, 0.77, 28.65], [8.88, 2.96, 27.36], [8.88, 0.77, 26.14], [2.22, 2.95, 36.3], [2.22, 5.17, 35.08], [2.22, 2.96, 33.73], [2.22, 5.18, 32.46], [2.22, 2.96, 31.16], [2.25, 0.71, 29.83], [2.2, 2.95, 28.64], [2.23, 5.18, 27.24], [2.19, 2.96, 26.14], [4.44, 0.73, 36.3], [4.44, 2.95, 35.08], [4.44, 0.74, 33.73], [4.44, 2.96, 32.46], [4.44, 0.74, 31.16], [4.44, 7.4, 29.83], [4.44, 0.62, 28.47], [4.44, 2.96, 27.36], [4.44, 1.06, 25.84], [6.66, 7.39, 36.3], [6.66, 0.73, 35.08], [6.66, 7.4, 33.73], [6.66, 0.74, 32.46], [6.66, 7.4, 31.16], [6.64, 5.2, 29.83], [6.54, 7.39, 28.47], [6.65, 0.73, 27.24], [6.97, 7.39, 25.85], [2.22, 7.39, 36.3], [2.22, 0.73, 35.08], [2.22, 7.4, 33.73], [2.22, 0.74, 32.46], [2.22, 7.4, 31.16], [2.26, 5.2, 29.83], [2.34, 7.4, 28.47], [2.22, 0.73, 27.24], [1.9, 7.4, 25.84]], "relaxed_positions_A": [[8.87, 8.88, 6.92], [1.48, 1.48, 6.9], [1.48, 1.48, 9.01], [8.87, 8.88, 9.02], [2.96, 2.96, 11.1], [1.48, 1.48, 11.12], [1.48, 1.48, 13.2], [0.0, 2.96, 13.2], [0.0, 0.0, 15.29], [1.48, 1.48, 15.29], [1.48, 1.48, 17.38], [2.96, 0.0, 17.38], [0.0, 8.87, 19.49], [1.48, 1.48, 19.48], [1.47, 1.49, 21.58], [0.0, 8.84, 21.59], [0.0, 0.03, 23.69], [1.48, 1.48, 23.61], [8.87, 2.96, 6.92], [1.48, 4.44, 6.9], [1.48, 4.44, 9.01], [8.87, 2.96, 9.02], [2.96, 5.92, 11.1], [1.48, 4.44, 11.12], [1.48, 4.44, 13.2], [0.0, 5.92, 13.2], [0.0, 2.96, 15.29], [1.48, 4.44, 15.29], [1.48, 4.44, 17.38], [2.96, 2.96, 17.38], [0.0, 2.96, 19.48], [1.48, 4.44, 19.48], [1.47, 4.43, 21.58], [0.0, 2.96, 21.55], [0.0, 2.96, 23.77], [1.48, 4.44, 23.61], [8.87, 5.92, 6.92], [1.48, 7.4, 6.9], [1.48, 7.4, 9.01], [8.87, 5.92, 9.02], [2.96, 8.88, 11.1], [1.48, 7.4, 11.12], [1.48, 7.4, 13.2], [0.0, 8.88, 13.2], [0.0, 5.92, 15.29], [1.48, 7.4, 15.29], [1.48, 7.4, 17.38], [2.96, 5.92, 17.38], [0.0, 5.92, 19.49], [1.48, 7.4, 19.48], [1.49, 7.4, 21.58], [0.0, 5.95, 21.59], [0.0, 5.89, 23.69], [1.51, 7.4, 23.8], [2.96, 8.88, 6.92], [4.44, 1.48, 6.9], [4.44, 1.48, 9.01], [2.96, 8.88, 9.02], [5.92, 2.96, 11.1], [4.44, 1.48, 11.12], [4.44, 1.48, 13.2], [2.96, 2.96, 13.2], [2.96, 0.0, 15.29], [4.44, 1.48, 15.29], [4.44, 1.48, 17.38], [5.92, 8.88, 17.38], [2.96, 8.88, 19.49], [4.44, 1.48, 19.48], [4.44, 1.47, 21.58], [2.96, 8.87, 21.6], [2.95, 0.01, 23.72], [4.44, 1.45, 23.8], [2.96, 2.96, 6.92], [4.44, 4.44, 6.9], [4.44, 4.44, 9.01], [2.96, 2.96, 9.02], [5.92, 5.92, 11.1], [4.44, 4.44, 11.12], [4.44, 4.44, 13.2], [2.96, 5.92, 13.2], [2.96, 2.96, 15.29], [4.44, 4.44, 15.29], [4.44, 4.44, 17.38], [5.92, 2.96, 17.38], [2.96, 2.96, 19.49], [4.44, 4.44, 19.48], [4.44, 4.45, 21.58], [2.99, 2.96, 21.59], [2.93, 2.96, 23.69], [4.44, 4.47, 23.8], [2.96, 5.92, 6.92], [4.44, 7.4, 6.9], [4.44, 7.4, 9.01], [2.96, 5.92, 9.02], [5.92, 8.88, 11.1], [4.44, 7.4, 11.12], [4.44, 7.4, 13.2], [2.96, 8.88, 13.2], [2.96, 5.92, 15.29], [4.44, 7.4, 15.29], [4.44, 7.4, 17.38], [5.92, 5.92, 17.38], [2.96, 5.92, 19.48], [4.44, 7.4, 19.49], [4.44, 7.4, 21.61], [2.96, 5.92, 21.6], [2.95, 5.9, 23.72], [4.44, 7.4, 23.7], [5.92, 8.88, 6.92], [7.4, 1.48, 6.9], [7.4, 1.48, 9.01], [5.92, 8.88, 9.02], [8.88, 2.96, 11.1], [7.4, 1.48, 11.12], [7.4, 1.48, 13.2], [5.92, 2.96, 13.2], [5.92, 0.0, 15.29], [7.4, 1.48, 15.29], [7.4, 1.48, 17.38], [8.88, 0.0, 17.38], [5.92, 8.88, 19.49], [7.39, 1.48, 19.48], [7.41, 1.49, 21.58], [5.91, 8.87, 21.6], [5.93, 0.01, 23.72], [7.4, 1.48, 23.61], [5.92, 2.96, 6.92], [7.4, 4.44, 6.9], [7.4, 4.44, 9.01], [5.92, 2.96, 9.02], [8.88, 5.92, 11.1], [7.4, 4.44, 11.12], [7.4, 4.44, 13.2], [5.92, 5.92, 13.2], [5.92, 2.96, 15.29], [7.4, 4.44, 15.29], [7.4, 4.44, 17.38], [8.88, 2.96, 17.38], [5.92, 2.96, 19.49], [7.39, 4.44, 19.48], [7.41, 4.43, 21.58], [5.89, 2.96, 21.59], [5.94, 2.96, 23.69], [7.39, 4.44, 23.61], [5.92, 5.92, 6.92], [7.4, 7.4, 6.9], [7.4, 7.4, 9.01], [5.92, 5.92, 9.02], [8.88, 8.88, 11.1], [7.4, 7.4, 11.12], [7.4, 7.4, 13.2], [5.92, 8.88, 13.2], [5.92, 5.92, 15.29], [7.4, 7.4, 15.29], [7.4, 7.4, 17.38], [8.88, 5.92, 17.38], [5.92, 5.92, 19.48], [7.39, 7.4, 19.48], [7.39, 7.4, 21.58], [5.91, 5.92, 21.59], [5.93, 5.9, 23.72], [7.37, 7.4, 23.8], [8.87, 5.17, 36.32], [8.87, 7.39, 35.1], [-0.0, 5.18, 33.75], [0.0, 7.4, 32.48], [0.0, 5.18, 31.18], [0.0, 2.96, 29.92], [0.0, 5.17, 28.66], [0.0, 7.4, 27.39], [0.0, 5.16, 26.17], [4.43, 5.17, 36.32], [4.43, 7.39, 35.1], [4.44, 5.18, 33.75], [4.44, 7.4, 32.48], [4.44, 5.18, 31.18], [4.44, 2.96, 29.87], [4.44, 5.29, 28.45], [4.44, 7.4, 26.92], [4.44, 4.86, 25.86], [6.65, 2.95, 36.32], [6.65, 5.17, 35.1], [6.66, 2.96, 33.75], [6.66, 5.18, 32.48], [6.66, 2.96, 31.18], [6.63, 0.7, 29.84], [6.67, 2.96, 28.66], [6.67, 5.17, 27.27], [6.68, 2.96, 26.17], [8.87, 0.74, 36.32], [8.87, 2.95, 35.1], [-0.0, 0.74, 33.75], [0.0, 2.96, 32.48], [0.0, 0.74, 31.18], [0.0, 7.4, 29.87], [8.88, 0.75, 28.66], [8.88, 2.96, 27.41], [8.88, 0.76, 26.17], [2.21, 2.95, 36.32], [2.22, 5.17, 35.1], [2.22, 2.96, 33.75], [2.22, 5.18, 32.48], [2.22, 2.96, 31.18], [2.25, 0.71, 29.84], [2.21, 2.96, 28.66], [2.21, 5.17, 27.27], [2.2, 2.96, 26.17], [4.43, 0.74, 36.32], [4.43, 2.95, 35.1], [4.44, 0.74, 33.75], [4.44, 2.96, 32.48], [4.44, 0.74, 31.18], [4.44, 7.4, 29.83], [4.44, 0.63, 28.46], [4.44, 2.96, 27.39], [4.44, 1.06, 25.86], [6.65, 7.39, 36.32], [6.65, 0.73, 35.1], [6.66, 7.4, 33.75], [6.66, 0.74, 32.48], [6.66, 7.4, 31.18], [6.63, 5.21, 29.84], [6.55, 7.4, 28.45], [6.67, 0.75, 27.27], [6.98, 7.4, 25.86], [2.21, 7.39, 36.32], [2.22, 0.73, 35.1], [2.22, 7.4, 33.75], [2.22, 0.74, 32.48], [2.22, 7.4, 31.18], [2.26, 5.21, 29.84], [2.33, 7.4, 28.46], [2.21, 0.75, 27.27], [1.9, 7.4, 25.86]], "largest_force_eV_per_A": 0.021}, "run_times": ["structure search with the learned potential PET-MAD and D3 (234 atoms): 203 s on 16 vCPUs (Intel Xeon).", "r²SCAN+rVV10 potentials and edges of a bulk crystal in our DFT code (2 atoms): 6 s on 16 vCPUs (Intel Xeon).", "HSE06 band edges of a bulk crystal in our DFT code (2 atoms): 4 s on 16 vCPUs (AMD EPYC).", "r²SCAN+rVV10 relaxation of a slab in our DFT code, 3 runs (72 to 234 atoms): 68 to 695 s each on 16 vCPUs (AMD EPYC, Intel Xeon).", "r²SCAN+rVV10 single point of a slab in our DFT code, 3 runs (72 to 234 atoms): 82 to 727 s each on 16 vCPUs (AMD EPYC)."]}